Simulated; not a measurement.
{"series": "Pairs of Sc on a site of Hf with a defect on a site of O in polar orthorhombic HfO2, at the charge 0", "what_changes": "the partner", "about": "These values are gathered from the members' own records, and the series may have further members that aren't given here. A pair of members is compared in the methods that have both. The methods disagree on it if two put it in opposite orders, each by more than any stated margin, and it's otherwise too close to tell if one is within that margin. Signs are counted likewise. A percentage is null where the mean size is within the margin. Agreement between methods doesn't show that they're right.", "quantities": [{"quantity": "the relaxation volume, in Å³", "methods_and_checks": ["Plane-wave PAW DFT, from supercells' stresses, with each method on its own lattice. Against measurements, and as a share of their mean size, HSE06 missed the volumes of 12 dopants in Si, Ge, GaAs and diamond by 20% on average, the pressure shifts of 16 levels in Si, Ge, GaAs and InP by 19%, and the traceless dipoles of 6 defects in Si and diamond by 26%, with every clear sign right. Most of those levels' shifts are largely the band's own. No other host was checked, and so no oxide or nitride."], "members": [{"member": "F on a site of O", "HSE06": 0.4, "DD-r²SCAN": 0.3, "r²SCAN": 0.4}, {"member": "a vacancy of O", "HSE06": -0.7, "DD-r²SCAN": -0.6, "r²SCAN": -0.6}], "agreement": {"margin": 0.7, "all methods": {"on_each_member's_sign": {"agree": 0, "disagree": 0, "too_close_to_tell": 2}, "on_each_pair's_order": {"agree": 1, "disagree": 0}}, "DD-r²SCAN against HSE06": {"on_each_member's_sign": {"agree": 0, "disagree": 0, "too_close_to_tell": 2}, "on_each_pair's_order": {"agree": 1, "disagree": 0}, "mean_difference": 0.0, "mean_absolute_difference_as_percent_of_the_mean_size": null, "mean_absolute_difference_in_changes_between_members_as_percent_of_their_mean_size": 18.2}, "r²SCAN against HSE06": {"on_each_member's_sign": {"agree": 0, "disagree": 0, "too_close_to_tell": 2}, "on_each_pair's_order": {"agree": 1, "disagree": 0}, "mean_difference": 0.05, "mean_absolute_difference_as_percent_of_the_mean_size": null, "mean_absolute_difference_in_changes_between_members_as_percent_of_their_mean_size": 9.1}}}]}